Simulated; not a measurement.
{"series": "Paramagnetic pairs with C on a site of O in monoclinic ZrO₂, at the charge -1", "what_changes": "its partner (a small v is a vacancy)", "about": "These values are gathered from the members' own records, and the series may have further members that aren't given here. A pair of members is compared in the methods that have both. The methods disagree on it if two put it in opposite orders, each by more than any stated margin, and it's otherwise too close to tell if one is within that margin. Signs are counted likewise. A percentage is null where the mean size is within the margin. Agreement between methods doesn't show that they're right.", "quantities": [{"quantity": "the principal hyperfine coupling of ¹⁷O, for the shell and along the axis where it's largest in HSE06, in MHz", "methods_and_checks": ["These are calculated by DFT in VASP, in HSE06, a dielectric-dependent PBE0, r²SCAN and PBEsol, all at HSE06's static structure, with no spin–orbit coupling. Even in the hybrids, a small isotropic part can be off by tens of per cent or more for that reason, as each record's tests on radicals show. Each cell has one k-point. For the same spin density a coupling goes as 1/S. Against measured couplings, HSE06's median error in size was 7% for nuclei other than transition-metal guests' own, which passed our check, and 39% for those, which missed it: d³ and d⁵ ions were too small, and the d⁷ and d⁸ ions of Co, Ni and Cu too large."], "members": [{"member": "C_O, S = 1/2", "note": "on site 1 of O's 2 kinds (4 Zr at a mean 2.21 Å in the crystal) and site 2 of O's 2 kinds (3 Zr at a mean 2.09 Å in the crystal); a small coupling of Zr is rough; the PAW file's error in its metal's a is large; never the lowest charge", "HSE06": -11.1, "DD-PBE0": -10.9, "r²SCAN": -13.2, "PBEsol": -9.36}, {"member": "Ca_Zr, S = 1/2", "note": "on site 2 of O's 2 kinds (3 Zr at a mean 2.09 Å in the crystal); a small coupling of Zr is rough", "HSE06": -34.4, "DD-PBE0": -33.8, "r²SCAN": -44.0, "PBEsol": -29.3}, {"member": "Ge_Zr, S = 1/2", "note": "on site 1 of O's 2 kinds (4 Zr at a mean 2.21 Å in the crystal); a small coupling of Zr is rough; never the lowest charge", "HSE06": -46.1, "DD-PBE0": -45.8, "r²SCAN": -50.1, "PBEsol": -45.1}, {"member": "Hf_Zr, S = 1/2", "note": "on site 1 of O's 2 kinds (4 Zr at a mean 2.21 Å in the crystal); a small coupling of Zr is rough; never the lowest charge", "HSE06": -27.4, "DD-PBE0": -27.3, "r²SCAN": -30.5, "PBEsol": -27.1}, {"member": "Mg_Zr, S = 1/2", "note": "on site 2 of O's 2 kinds (3 Zr at a mean 2.09 Å in the crystal); a small coupling of Zr is rough; never the lowest charge", "HSE06": -60.8, "DD-PBE0": -59.3, "r²SCAN": -68.7, "PBEsol": -50.6}, {"member": "Si_Zr, S = 1/2", "note": "on site 1 of O's 2 kinds (4 Zr at a mean 2.21 Å in the crystal); a small coupling of Zr is rough; never the lowest charge", "HSE06": -50.1, "DD-PBE0": -49.6, "r²SCAN": -54.1, "PBEsol": -48.4}, {"member": "Sr_Zr, S = 1/2", "note": "on site 2 of O's 2 kinds (3 Zr at a mean 2.09 Å in the crystal); a small coupling of Zr is rough", "HSE06": -33.8, "DD-PBE0": -33.3, "r²SCAN": -43.5, "PBEsol": -28.9}, {"member": "Ti_Zr, S = 1/2", "note": "on site 1 of O's 2 kinds (4 Zr at a mean 2.21 Å in the crystal); a small coupling of Zr is rough; the PAW file's error in its metal's a is large; never the lowest charge", "HSE06": -42.1, "DD-PBE0": -41.4, "r²SCAN": -44.1, "PBEsol": -38.3}, {"member": "v_O, S = 1/2", "note": "on site 1 of O's 2 kinds (4 Zr at a mean 2.21 Å in the crystal) and site 2 of O's 2 kinds (3 Zr at a mean 2.09 Å in the crystal); a small coupling of Zr is rough; the PAW file's error in its metal's a is large", "HSE06": -13.3, "DD-PBE0": -13.2, "r²SCAN": -15.1, "PBEsol": -11.2}], "agreement": {"margin": 1.0, "all methods": {"on_each_member's_sign": {"agree": 9, "disagree": 0}, "on_each_pair's_order": {"agree": 33, "disagree": 0, "too_close_to_tell": 3}}, "DD-PBE0 against HSE06": {"on_each_member's_sign": {"agree": 9, "disagree": 0}, "on_each_pair's_order": {"agree": 35, "disagree": 0, "too_close_to_tell": 1}, "mean_difference": 0.5, "mean_absolute_difference_as_percent_of_the_mean_size": 1.4, "mean_absolute_difference_in_changes_between_members_as_percent_of_their_mean_size": 2.4}, "r²SCAN against HSE06": {"on_each_member's_sign": {"agree": 9, "disagree": 0}, "on_each_pair's_order": {"agree": 33, "disagree": 0, "too_close_to_tell": 3}, "mean_difference": -4.91, "mean_absolute_difference_as_percent_of_the_mean_size": 13.9, "mean_absolute_difference_in_changes_between_members_as_percent_of_their_mean_size": 18.9}, "PBEsol against HSE06": {"on_each_member's_sign": {"agree": 9, "disagree": 0}, "on_each_pair's_order": {"agree": 35, "disagree": 0, "too_close_to_tell": 1}, "mean_difference": 3.43, "mean_absolute_difference_as_percent_of_the_mean_size": 9.7, "mean_absolute_difference_in_changes_between_members_as_percent_of_their_mean_size": 17.0}}}, {"quantity": "the principal hyperfine coupling of ⁹¹Zr, for the shell and along the axis where it's largest in HSE06, in MHz", "methods_and_checks": ["These are calculated by DFT in VASP, in HSE06, a dielectric-dependent PBE0, r²SCAN and PBEsol, all at HSE06's static structure, with no spin–orbit coupling. Even in the hybrids, a small isotropic part can be off by tens of per cent or more for that reason, as each record's tests on radicals show. Each cell has one k-point. For the same spin density a coupling goes as 1/S. Against measured couplings, HSE06's median error in size was 7% for nuclei other than transition-metal guests' own, which passed our check, and 39% for those, which missed it: d³ and d⁵ ions were too small, and the d⁷ and d⁸ ions of Co, Ni and Cu too large."], "members": [{"member": "C_O, S = 1/2", "note": "on site 1 of O's 2 kinds (4 Zr at a mean 2.21 Å in the crystal) and site 2 of O's 2 kinds (3 Zr at a mean 2.09 Å in the crystal); a small coupling of Zr is rough; the PAW file's error in its metal's a is large; never the lowest charge", "HSE06": -50.8, "DD-PBE0": -49.3, "r²SCAN": -44.7, "PBEsol": -45.1}, {"member": "Ca_Zr, S = 1/2", "note": "on site 2 of O's 2 kinds (3 Zr at a mean 2.09 Å in the crystal); a small coupling of Zr is rough", "HSE06": -20.2, "DD-PBE0": -20.5, "r²SCAN": -19.2, "PBEsol": -23.2}, {"member": "Ge_Zr, S = 1/2", "note": "on site 1 of O's 2 kinds (4 Zr at a mean 2.21 Å in the crystal); a small coupling of Zr is rough; never the lowest charge", "HSE06": -89.6, "DD-PBE0": -88.0, "r²SCAN": -84.9, "PBEsol": -79.1}, {"member": "Hf_Zr, S = 1/2", "note": "on site 1 of O's 2 kinds (4 Zr at a mean 2.21 Å in the crystal); a small coupling of Zr is rough; never the lowest charge", "HSE06": -127.0, "DD-PBE0": -121.0, "r²SCAN": -118.0, "PBEsol": -102.0}, {"member": "Mg_Zr, S = 1/2", "note": "on site 2 of O's 2 kinds (3 Zr at a mean 2.09 Å in the crystal); a small coupling of Zr is rough; never the lowest charge", "HSE06": -85.0, "DD-PBE0": -81.7, "r²SCAN": -75.4, "PBEsol": -76.5}, {"member": "Si_Zr, S = 1/2", "note": "on site 1 of O's 2 kinds (4 Zr at a mean 2.21 Å in the crystal); a small coupling of Zr is rough; never the lowest charge", "HSE06": -84.9, "DD-PBE0": -82.2, "r²SCAN": -79.3, "PBEsol": -72.8}, {"member": "Sr_Zr, S = 1/2", "note": "on site 2 of O's 2 kinds (3 Zr at a mean 2.09 Å in the crystal); a small coupling of Zr is rough", "HSE06": -19.2, "DD-PBE0": -19.4, "r²SCAN": -18.2, "PBEsol": -22.8}, {"member": "Ti_Zr, S = 1/2", "note": "on site 1 of O's 2 kinds (4 Zr at a mean 2.21 Å in the crystal); a small coupling of Zr is rough; the PAW file's error in its metal's a is large; never the lowest charge", "HSE06": -104.0, "DD-PBE0": -99.7, "r²SCAN": -98.1, "PBEsol": -88.0}, {"member": "v_O, S = 1/2", "note": "on site 1 of O's 2 kinds (4 Zr at a mean 2.21 Å in the crystal) and site 2 of O's 2 kinds (3 Zr at a mean 2.09 Å in the crystal); a small coupling of Zr is rough; the PAW file's error in its metal's a is large", "HSE06": -131.0, "DD-PBE0": -124.0, "r²SCAN": -125.0, "PBEsol": -124.0}], "agreement": {"margin": 1.0, "all methods": {"on_each_member's_sign": {"agree": 9, "disagree": 0}, "on_each_pair's_order": {"agree": 34, "disagree": 1, "too_close_to_tell": 1}}, "DD-PBE0 against HSE06": {"on_each_member's_sign": {"agree": 9, "disagree": 0}, "on_each_pair's_order": {"agree": 34, "disagree": 0, "too_close_to_tell": 2}, "mean_difference": 2.88, "mean_absolute_difference_as_percent_of_the_mean_size": 3.8, "mean_absolute_difference_in_changes_between_members_as_percent_of_their_mean_size": 6.3}, "r²SCAN against HSE06": {"on_each_member's_sign": {"agree": 9, "disagree": 0}, "on_each_pair's_order": {"agree": 34, "disagree": 0, "too_close_to_tell": 2}, "mean_difference": 5.43, "mean_absolute_difference_as_percent_of_the_mean_size": 6.9, "mean_absolute_difference_in_changes_between_members_as_percent_of_their_mean_size": 7.0}, "PBEsol against HSE06": {"on_each_member's_sign": {"agree": 9, "disagree": 0}, "on_each_pair's_order": {"agree": 34, "disagree": 0, "too_close_to_tell": 2}, "mean_difference": 8.69, "mean_absolute_difference_as_percent_of_the_mean_size": 12.8, "mean_absolute_difference_in_changes_between_members_as_percent_of_their_mean_size": 21.4}}}]}